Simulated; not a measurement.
{"material": "Im-3m Mo(110) on C2/c Li₃TaO₄(001)", "family": "metals on semiconductors and insulators", "design": {"substrate": "Li3TaO4", "film": "Mo", "fit": 1}, "method": "One abrupt interface between two stoichiometric slabs in vacuum, at 0 K, with the film strained to the substrate. Indices are on the axes of each space group's standard setting. Each crystal was relaxed beforehand in r²SCAN+rVV10 in VASP. The learned potential PET-MAD ranked its faces and endings, and with D3 chose the arrangement, and but for magnetic metals and some other magnets set the film's thinning and inner displacements and each slab's far face, which DFT holds as they are. r²SCAN+rVV10 in our DFT code (PAW, 480 eV, dipole correction) relaxed up to 6 Å on each side of the interface, and the same atoms of each slab alone, for up to three pairs of endings. The values are those of the pair with the highest work of separation less the cost of its two cuts, which is the potential's less what the bare slabs gain in DFT. Band edges are those of the unstrained bulk crystals in HSE06, plus any spin–orbit shift from r²SCAN in VASP, lined up by the atoms' potentials in each slab's middle, and followed to the interface along any field there.", "check_against_measurements": {"summary": "The barriers were compared with published measurements on 249 pairs, whatever face was measured and with a pair's two barriers related by its measured gap, and were 0.45 eV off for electrons and 0.53 for holes (root mean square), with the largest misses on wide gaps. Their differences between two substrates under one metal beat predicting none, though for electrons only narrowly without the gaps of over 5 eV, but those between two metals on one substrate didn't: they were 0.44 eV off against 0.38, though 70% of those measured at 0.2 eV or more had the right sign. The works were compared with those of 62 pairs, mostly from liquid drops on ceramics or glass and then raised by 28% (the median by which the solid metals' calculated surface energies exceed their liquids' measured surface tensions), and were 0.76 J/m² too high on average, most of all on nitrides, SiC and diamond, and their differences were worse than predicting none (1.04 against 0.54 J/m²). The dipole is unchecked. Where two metals' barriers were calculated to differ by 0.65 eV or more, the measured difference was typically a third of that, so a ranking of metals is the calculation's, and may not hold in real contacts. The 25 electron barriers that were calculated at 0.6 eV or less, with 1.5 eV or more for holes, were 0.5 eV too low on average. About a fifth of the library was added after this comparison: most of its magnets, ordered alloys and semimetals, every crystal of over 24 atoms, and those with Pr, Nd or a noble gas. Eleven electron barriers with those metals, seven of them Cr's, were then 0.77 eV off, or 0.43 without Cr on BN, which was 2.2 eV too low. Three more were stopped unfinished.", "properties": {"electron barrier": {"bar": "missed, with an error in a change of substrate of 0.63 eV, against a bar of 0.40 and 1.31 for predicting no change", "least_change_taken_as_resolved": "0.65 eV"}, "hole barrier": {"bar": "missed, with an error in a change of substrate of 0.80 eV, against a bar of 0.40 and 1.71 for predicting no change", "least_change_taken_as_resolved": "0.8 eV"}}, "failed": {"a barrier's change between two metals on one substrate": "an error of 0.44 eV, against a bar of 0.40 and 0.38 for predicting no change", "work of separation": "an error in a change of 1.04 J/m², against a bar of 0.45 and 0.54 for predicting no change"}}, "warnings": ["Only those faces of Li₃TaO₄ that have small cells were tried, so it may have one of lower energy.", "Nothing tests how far the two crystals would react in time, or whether this interface could be grown. Other faces, endings or oxygen contents can give very different values."], "caution": "Some of these results are doubtful; see the notes after them.", "substrate": {"formula": "Li3TaO4", "space_group": "C2/c", "lattice_lengths_A": [8.431, 8.459, 9.246], "face": "(001)", "cells_in_the_ending": 1, "outer_planes_before_relaxing": "Li₃TaO₄, Li₃TaO₄ at 2.2 Å", "on_the_relaxed_bare_face": "each element's outermost atom lies at a depth of 0.0 Å for O, 0.2 Å for Li and 0.5 Å for Ta", "hse06_gap_eV": 6.16, "r2scan_rvv10_gap_without_spin_orbit_coupling_eV": 5.12, "spin_orbit_coupling_included": true, "bare_ionisation_energy_eV": 7.65, "bare_electron_affinity_eV": 1.49}, "film": {"formula": "Mo", "space_group": "Im-3m", "lattice_lengths_A": [3.149, 3.149, 3.149], "face": "(110)", "cells_in_the_ending": 1, "outer_planes_before_relaxing": "Mo, Mo at 2.2 Å", "note": "The lattice lengths are the unstrained crystal's, and the bare levels the strained film's.", "bare_work_function_eV": 4.64}, "fit": "15 cells of Mo(110) on 3 of Li₃TaO₄(001), with [1-1-5] along [100], in 107.0 Å² and 330 atoms; the film is strained by +3.7% and −1.9% in the plane and −0.8% along its normal", "values": {"electron_barrier_eV": 1.72, "hole_barrier_eV": 4.44, "work_of_separation_J_per_m2": 1.41, "shortest_distance_across_A": 2.21, "interface_dipole_eV": 1.44}, "standard_errors": {}, "definitions": {"electron_barrier_eV": "The substrate's conduction edge less the Fermi level.", "hole_barrier_eV": "The Fermi level less the substrate's valence edge.", "work_of_separation_J_per_m2": "The energy to part the interface into two relaxed slabs, with the film still strained.", "shortest_distance_across_A": "The shortest distance between an atom of the substrate and one of the film.", "interface_dipole_eV": "How far joining raises the film's levels against the substrate's, from where a common vacuum level puts them."}, "search": ["the learned potential PET-MAD, with D3's dispersion, relaxed 32 placings of 2 pairs of endings, and has a work of separation of 1.62 J/m² for this one", "Li₃TaO₄ ends, before relaxing and in one cell of its face, in Li₃TaO₄, Li₃TaO₄ at 2.2 Å"], "other_endings": ["in the same DFT with Li₃TaO₄ ending in Li₃TaO₄, Li₃TaO₄ at 2.1 Å, which ranks 0.05 J/m² behind: electron barrier 1.81 eV, hole barrier 4.35 eV, dipole +1.32 eV and work of separation 1.36 J/m², with a bare ionisation energy of 7.68 eV for Li₃TaO₄ and Mo–O nearest across (its joined cell's furthest atom, of O, moved 0.67 Å; less sure, for the start of a reaction or of mixing)"], "bonding": "shortest distance across 2.21 Å (Mo–O, the film's atom first); contacts within 1.17 times their covalent radii and 0.7 Å of both atoms' shortest: Mo–O 11.2 per nm² at 2.21–2.45 Å, Mo–Ta 7.5 per nm² at 2.67–2.99 Å, Mo–Li 13.1 per nm² at 2.74–3.14 Å", "structure": {"cell_A": [[5.952, 5.971, 0.0], [-11.963, 5.971, 0.0], [0.0, 0.0, 46.08]], "symbols": "Li O O Li Ta O Li O O Li O Ta Li O O Li Li O O Li Ta O Li O O Li O Ta Li O O Li Li O O Li Ta O Li O O Li O Ta Li O O Li Li O O Li Ta O Li O O Li O Ta Li O O Li Li O O Li Ta O Li O O Li O Ta Li O O Li Li O O Li Ta O Li O O Li O Ta Li O O Li Li O O Li Ta O Li O O Li O Ta Li O O Li Li O O Li Ta O Li O O Li O Ta Li O O Li Li O O Li Ta O Li O O Li O Ta Li O O Li Li O O Li Ta O Li O O Li O Ta Li O O Li Li O O Li Ta O Li O O Li O Ta Li O O Li Li O O Li Ta O Li O O Li O Ta Li O O Li Li O O Li Ta O Li O O Li O Ta Li O O Li Li O O Li Ta O Li O O Li O Ta Li O O Li Li O O Li Ta O Li O O Li O Ta Li O O Li Mo Mo Mo Mo Mo Mo Mo Mo Mo Mo Mo Mo Mo Mo Mo Mo Mo Mo Mo Mo Mo Mo Mo Mo Mo Mo Mo Mo Mo Mo Mo Mo Mo Mo Mo Mo Mo Mo Mo Mo Mo Mo Mo Mo Mo Mo Mo Mo Mo Mo Mo Mo Mo Mo Mo Mo Mo Mo Mo Mo Mo Mo Mo Mo Mo Mo Mo Mo Mo Mo Mo Mo Mo Mo Mo Mo Mo Mo Mo Mo Mo Mo Mo Mo Mo Mo Mo Mo Mo Mo", "substrate_atoms": 240, "positions_from_the_learned_potential_A": [[-5.1, 8.05, 7.18], [-3.48, 6.94, 7.02], [-6.92, 3.64, 6.98], [-5.66, 11.09, 7.26], [-2.05, 8.11, 7.45], [-0.72, 6.78, 7.39], [-8.29, 5.22, 7.23], [-3.67, 9.63, 7.47], [-2.27, 8.29, 9.34], [-3.85, 6.71, 9.31], [-5.24, 11.12, 9.32], [-3.98, 9.74, 9.36], [-0.47, 6.69, 9.41], [-5.15, 8.26, 9.46], [-8.32, 5.14, 9.5], [-6.75, 3.75, 9.55], [-2.29, 8.23, 11.4], [-3.65, 9.79, 11.36], [-0.82, 6.65, 11.4], [-5.23, 7.97, 11.45], [-8.23, 5.43, 11.46], [-3.68, 6.67, 11.52], [-5.27, 11.29, 11.57], [-6.8, 3.83, 11.56], [-8.14, 5.13, 13.42], [-3.76, 9.62, 13.43], [-5.32, 8.27, 13.46], [-6.73, 3.53, 13.51], [-3.76, 6.98, 13.52], [-2.2, 8.27, 13.57], [-5.35, 11.12, 13.61], [-0.76, 6.71, 13.61], [-8.21, 5.22, 15.47], [-6.64, 3.83, 15.48], [-3.81, 6.66, 15.52], [-2.52, 8.22, 15.57], [-5.06, 11.2, 15.58], [-3.82, 9.78, 15.62], [-5.16, 8.21, 15.66], [-0.66, 6.64, 15.67], [-5.36, 11.28, 17.54], [-6.82, 3.74, 17.55], [-2.21, 8.14, 17.58], [-0.97, 6.72, 17.63], [-3.51, 9.7, 17.63], [-8.17, 5.29, 17.68], [-5.33, 8.12, 17.73], [-3.77, 6.73, 17.73], [-5.27, 11.21, 19.59], [-0.67, 6.8, 19.59], [-3.83, 9.65, 19.64], [-8.22, 4.97, 19.68], [-5.25, 8.42, 19.69], [-6.66, 3.68, 19.74], [-2.27, 8.3, 19.77], [-3.83, 6.82, 19.78], [-5.18, 8.11, 21.66], [-0.76, 6.65, 21.64], [-8.29, 5.28, 21.72], [-3.75, 6.52, 21.73], [-6.71, 3.98, 21.75], [-5.18, 11.24, 21.8], [-2.38, 8.15, 21.88], [-3.73, 9.71, 21.77], [-5.29, 8.26, 23.58], [-3.7, 6.8, 23.71], [-6.8, 3.69, 23.84], [-5.48, 11.28, 23.76], [-2.08, 8.2, 23.84], [-0.83, 6.81, 23.87], [-8.05, 5.23, 23.71], [-3.67, 9.65, 23.99], [-2.49, 8.11, 25.78], [-3.37, 6.43, 25.73], [-5.19, 11.23, 25.73], [-3.9, 9.82, 25.94], [-0.4, 6.84, 25.78], [-5.29, 8.54, 26.44], [-8.22, 4.73, 26.55], [-6.43, 3.95, 25.78], [0.89, 2.08, 7.18], [-9.45, 6.94, 7.02], [-6.94, 9.61, 6.98], [0.33, 5.12, 7.26], [-8.02, 8.11, 7.45], [-6.69, 6.78, 7.39], [3.65, 5.22, 7.23], [2.32, 3.66, 7.47], [-8.25, 8.29, 9.34], [-9.82, 6.71, 9.31], [0.76, 5.15, 9.32], [2.02, 3.76, 9.36], [-6.44, 6.69, 9.41], [0.84, 2.29, 9.46], [3.63, 5.14, 9.5], [-6.77, 9.72, 9.55], [-8.26, 8.23, 11.4], [2.34, 3.82, 11.36], [-6.8, 6.65, 11.4], [0.76, 2.0, 11.45], [3.71, 5.43, 11.46], [-9.65, 6.67, 11.52], [0.73, 5.32, 11.57], [-6.82, 9.8, 11.56], [3.8, 5.13, 13.42], [2.24, 3.65, 13.43], [0.67, 2.3, 13.46], [-6.75, 9.5, 13.51], [-9.73, 6.98, 13.52], [-8.17, 8.27, 13.57], [0.64, 5.15, 13.61], [-6.73, 6.71, 13.61], [3.73, 5.22, 15.47], [-6.66, 9.8, 15.48], [-9.78, 6.66, 15.52], [-8.49, 8.22, 15.57], [0.94, 5.23, 15.58], [2.18, 3.81, 15.62], [0.83, 2.24, 15.66], [-6.64, 6.64, 15.67], [0.63, 5.31, 17.54], [-6.84, 9.71, 17.55], [-8.18, 8.14, 17.58], [-6.94, 6.72, 17.63], [2.48, 3.73, 17.63], [3.77, 5.29, 17.68], [0.66, 2.15, 17.73], [-9.74, 6.73, 17.73], [0.72, 5.24, 19.59], [-6.64, 6.8, 19.59], [2.16, 3.68, 19.64], [3.73, 4.97, 19.68], [0.74, 2.44, 19.69], [-6.68, 9.65, 19.74], [-8.24, 8.3, 19.77], [-9.8, 6.82, 19.78], [0.84, 2.13, 21.66], [-6.75, 6.64, 21.61], [3.63, 5.26, 21.7], [-9.73, 6.52, 21.73], [-6.79, 9.9, 21.76], [0.78, 5.28, 21.79], [-8.3, 8.09, 21.93], [2.25, 3.7, 21.84], [0.73, 2.35, 23.66], [-9.7, 6.78, 23.72], [-6.84, 9.57, 23.84], [0.56, 5.3, 23.78], [-8.13, 8.16, 23.92], [-6.81, 6.79, 24.05], [3.75, 5.16, 23.78], [2.31, 3.64, 23.92], [-8.6, 8.13, 25.88], [-10.2, 6.93, 25.7], [0.82, 5.37, 25.85], [2.09, 3.85, 25.98], [-6.0, 6.81, 25.79], [0.6, 2.53, 25.99], [3.66, 5.07, 25.97], [-6.76, 9.98, 25.74], [0.87, 8.05, 7.18], [2.49, 6.94, 7.02], [-0.95, 3.64, 6.98], [-5.64, 5.12, 7.26], [-2.03, 2.14, 7.45], [-0.7, 0.81, 7.39], [-2.32, 5.22, 7.23], [-3.65, 3.66, 7.47], [-2.25, 2.32, 9.34], [2.13, 6.71, 9.31], [-5.22, 5.15, 9.32], [-3.96, 3.76, 9.36], [-0.45, 0.72, 9.41], [0.82, 8.26, 9.46], [-2.34, 5.14, 9.5], [-0.78, 3.75, 9.55], [-2.27, 2.26, 11.4], [-3.63, 3.82, 11.36], [-0.8, 0.67, 11.4], [0.74, 7.97, 11.45], [-2.26, 5.43, 11.46], [2.3, 6.67, 11.52], [-5.25, 5.32, 11.57], [-0.83, 3.83, 11.56], [-2.17, 5.13, 13.42], [-3.74, 3.65, 13.43], [0.65, 8.27, 13.46], [-0.75, 3.53, 13.51], [2.21, 6.98, 13.52], [-2.18, 2.3, 13.57], [-5.33, 5.15, 13.61], [-0.74, 0.73, 13.61], [-2.24, 5.22, 15.47], [-0.67, 3.83, 15.48], [2.16, 6.66, 15.52], [-2.5, 2.25, 15.57], [-5.04, 5.23, 15.58], [-3.8, 3.81, 15.62], [0.81, 8.21, 15.66], [-0.64, 0.67, 15.67], [-5.34, 5.31, 17.54], [-0.84, 3.74, 17.55], [-2.19, 2.17, 17.58], [-0.95, 0.75, 17.63], [-3.49, 3.73, 17.63], [-2.2, 5.29, 17.68], [0.64, 8.12, 17.73], [2.2, 6.73, 17.73], [-5.25, 5.24, 19.59], [-0.65, 0.83, 19.59], [-3.81, 3.68, 19.64], [-2.25, 4.97, 19.68], [0.72, 8.42, 19.69], [-0.68, 3.68, 19.74], [-2.25, 2.33, 19.77], [2.14, 6.82, 19.78], [0.8, 8.12, 21.66], [-0.75, 0.62, 21.64], [-2.32, 5.29, 21.7], [2.21, 6.5, 21.71], [-0.75, 4.01, 21.72], [-5.17, 5.29, 21.83], [-2.34, 2.14, 21.81], [-3.73, 3.72, 21.79], [0.78, 8.28, 23.72], [2.27, 6.8, 23.68], [-0.81, 3.66, 23.71], [-5.26, 5.23, 23.83], [-2.06, 2.23, 23.74], [-0.83, 0.79, 23.8], [-2.12, 5.16, 23.76], [-3.6, 3.63, 23.93], [-2.32, 2.05, 25.75], [2.16, 6.72, 25.67], [-4.87, 5.24, 25.96], [-3.63, 3.66, 26.02], [-0.92, 0.59, 25.74], [0.81, 8.36, 25.96], [-2.11, 4.96, 26.04], [-0.62, 3.96, 25.67], [-2.56, 8.99, 39.1], [-3.96, 8.2, 37.0], [-2.57, 8.99, 34.79], [-3.96, 8.18, 32.62], [-2.59, 8.98, 30.42], [-4.04, 8.1, 28.29], [-0.17, 7.8, 39.1], [-1.56, 7.0, 37.0], [-0.17, 7.8, 34.79], [-1.57, 6.97, 32.58], [-0.21, 7.7, 30.34], [-1.71, 6.96, 28.3], [2.22, 6.6, 39.1], [0.83, 5.81, 37.0], [2.22, 6.6, 34.79], [0.83, 5.81, 32.57], [2.22, 6.61, 30.29], [0.83, 5.64, 28.1], [4.61, 5.41, 39.1], [3.22, 4.62, 37.0], [4.61, 5.41, 34.79], [3.23, 4.65, 32.59], [4.65, 5.5, 30.35], [3.4, 4.78, 28.14], [-4.96, 10.19, 39.1], [-6.35, 9.39, 37.0], [-4.96, 10.19, 34.79], [-6.34, 9.41, 32.61], [-4.93, 10.19, 30.43], [-6.22, 9.45, 28.35], [-8.13, 5.81, 39.1], [-9.52, 5.01, 37.0], [-8.13, 5.81, 34.79], [-9.52, 5.02, 32.63], [-8.12, 5.84, 30.46], [-9.42, 5.15, 28.38], [-5.74, 4.61, 39.1], [-7.13, 3.82, 37.0], [-5.74, 4.61, 34.79], [-7.14, 3.79, 32.61], [-5.77, 4.52, 30.38], [-7.28, 3.73, 28.34], [-3.34, 3.42, 39.1], [-4.73, 2.62, 37.0], [-3.34, 3.42, 34.79], [-4.74, 2.6, 32.58], [-3.39, 3.41, 30.35], [-4.9, 2.5, 28.14], [-0.95, 2.22, 39.1], [-2.34, 1.43, 37.0], [-0.95, 2.23, 34.79], [-2.34, 1.44, 32.56], [-0.96, 2.27, 30.31], [-2.32, 1.65, 28.11], [-10.52, 7.0, 39.1], [0.05, 0.24, 37.0], [-10.52, 7.0, 34.79], [0.06, 0.27, 32.58], [-10.5, 7.06, 30.39], [0.22, 0.25, 28.3], [-5.35, 7.4, 39.1], [-6.74, 6.61, 37.0], [-5.35, 7.4, 34.79], [-6.74, 6.61, 32.62], [-5.34, 7.37, 30.43], [-6.78, 6.6, 28.47], [-2.95, 6.2, 39.1], [-4.35, 5.41, 37.0], [-2.96, 6.21, 34.79], [-4.36, 5.38, 32.61], [-2.99, 6.16, 30.38], [-4.57, 5.32, 28.2], [-0.56, 5.01, 39.1], [-1.95, 4.22, 37.0], [-0.56, 5.01, 34.79], [-1.96, 4.2, 32.58], [-0.55, 4.96, 30.32], [-2.03, 4.27, 28.18], [1.83, 3.82, 39.1], [0.44, 3.02, 37.0], [1.83, 3.82, 34.79], [0.45, 3.04, 32.58], [1.87, 3.85, 30.35], [0.53, 2.97, 28.14], [-7.74, 8.59, 39.1], [-9.13, 7.8, 37.0], [-7.74, 8.6, 34.79], [-9.12, 7.83, 32.61], [-7.73, 8.69, 30.37], [-8.94, 7.97, 28.15]], "relaxed_positions_A": [[-5.1, 8.05, 7.18], [-3.48, 6.94, 7.02], [-6.92, 3.64, 6.98], [-5.66, 11.09, 7.26], [-2.05, 8.11, 7.45], [-0.72, 6.78, 7.39], [-8.29, 5.22, 7.23], [-3.67, 9.63, 7.47], [-2.27, 8.29, 9.34], [-3.85, 6.71, 9.31], [-5.24, 11.12, 9.32], [-3.98, 9.74, 9.36], [-0.47, 6.69, 9.41], [-5.15, 8.26, 9.46], [-8.32, 5.14, 9.5], [-6.75, 3.75, 9.55], [-2.29, 8.23, 11.4], [-3.65, 9.79, 11.36], [-0.82, 6.65, 11.4], [-5.23, 7.97, 11.45], [-8.23, 5.43, 11.46], [-3.68, 6.67, 11.52], [-5.27, 11.29, 11.57], [-6.8, 3.83, 11.56], [-8.14, 5.13, 13.42], [-3.76, 9.62, 13.43], [-5.32, 8.27, 13.46], [-6.73, 3.53, 13.51], [-3.76, 6.98, 13.52], [-2.2, 8.27, 13.57], [-5.35, 11.12, 13.61], [-0.76, 6.71, 13.61], [-8.21, 5.22, 15.47], [-6.64, 3.83, 15.48], [-3.81, 6.66, 15.52], [-2.52, 8.22, 15.57], [-5.06, 11.2, 15.58], [-3.82, 9.78, 15.62], [-5.16, 8.21, 15.66], [-0.66, 6.64, 15.67], [-5.36, 11.28, 17.54], [-6.82, 3.74, 17.55], [-2.21, 8.14, 17.58], [-0.97, 6.72, 17.63], [-3.51, 9.7, 17.63], [-8.17, 5.29, 17.68], [-5.33, 8.12, 17.73], [-3.77, 6.73, 17.73], [-5.27, 11.21, 19.59], [-0.67, 6.8, 19.59], [-3.83, 9.65, 19.64], [-8.22, 4.97, 19.68], [-5.25, 8.42, 19.69], [-6.66, 3.68, 19.74], [-2.27, 8.3, 19.77], [-3.83, 6.82, 19.78], [-5.19, 8.12, 21.66], [-0.76, 6.67, 21.7], [-8.29, 5.28, 21.72], [-3.74, 6.52, 21.75], [-6.71, 3.98, 21.77], [-5.18, 11.24, 21.8], [-2.39, 8.15, 21.88], [-3.74, 9.7, 21.82], [-5.29, 8.27, 23.61], [-3.71, 6.8, 23.71], [-6.79, 3.69, 23.84], [-5.48, 11.27, 23.77], [-2.08, 8.22, 23.87], [-0.83, 6.81, 23.84], [-8.07, 5.22, 23.75], [-3.65, 9.65, 24.01], [-2.47, 8.09, 25.76], [-3.41, 6.43, 25.75], [-5.21, 11.22, 25.72], [-3.91, 9.83, 25.99], [-0.42, 6.8, 25.77], [-5.27, 8.51, 26.42], [-8.19, 4.7, 26.56], [-6.44, 3.93, 25.78], [0.89, 2.08, 7.18], [-9.45, 6.94, 7.02], [-6.94, 9.61, 6.98], [0.33, 5.12, 7.26], [-8.02, 8.11, 7.45], [-6.69, 6.78, 7.39], [3.65, 5.22, 7.23], [2.32, 3.66, 7.47], [-8.25, 8.29, 9.34], [-9.82, 6.71, 9.31], [0.76, 5.15, 9.32], [2.02, 3.76, 9.36], [-6.44, 6.69, 9.41], [0.84, 2.29, 9.46], [3.63, 5.14, 9.5], [-6.77, 9.72, 9.55], [-8.26, 8.23, 11.4], [2.34, 3.82, 11.36], [-6.8, 6.65, 11.4], [0.76, 2.0, 11.45], [3.71, 5.43, 11.46], [-9.65, 6.67, 11.52], [0.73, 5.32, 11.57], [-6.82, 9.8, 11.56], [3.8, 5.13, 13.42], [2.24, 3.65, 13.43], [0.67, 2.3, 13.46], [-6.75, 9.5, 13.51], [-9.73, 6.98, 13.52], [-8.17, 8.27, 13.57], [0.64, 5.15, 13.61], [-6.73, 6.71, 13.61], [3.73, 5.22, 15.47], [-6.66, 9.8, 15.48], [-9.78, 6.66, 15.52], [-8.49, 8.22, 15.57], [0.94, 5.23, 15.58], [2.18, 3.81, 15.62], [0.83, 2.24, 15.66], [-6.64, 6.64, 15.67], [0.63, 5.31, 17.54], [-6.84, 9.71, 17.55], [-8.18, 8.14, 17.58], [-6.94, 6.72, 17.63], [2.48, 3.73, 17.63], [3.77, 5.29, 17.68], [0.66, 2.15, 17.73], [-9.74, 6.73, 17.73], [0.72, 5.24, 19.59], [-6.64, 6.8, 19.59], [2.16, 3.68, 19.64], [3.73, 4.97, 19.68], [0.74, 2.44, 19.69], [-6.68, 9.65, 19.74], [-8.24, 8.3, 19.77], [-9.8, 6.82, 19.78], [0.84, 2.14, 21.65], [-6.74, 6.66, 21.69], [3.62, 5.25, 21.7], [-9.73, 6.52, 21.75], [-6.79, 9.9, 21.78], [0.78, 5.28, 21.78], [-8.32, 8.09, 21.93], [2.25, 3.69, 21.87], [0.74, 2.35, 23.72], [-9.69, 6.77, 23.72], [-6.84, 9.58, 23.84], [0.58, 5.29, 23.8], [-8.14, 8.18, 23.94], [-6.81, 6.79, 24.02], [3.73, 5.16, 23.84], [2.32, 3.63, 23.94], [-8.58, 8.11, 25.88], [-10.18, 6.91, 25.72], [0.81, 5.34, 25.86], [2.08, 3.84, 26.05], [-6.04, 6.79, 25.82], [0.6, 2.51, 25.97], [3.66, 5.07, 25.96], [-6.75, 9.99, 25.74], [0.87, 8.05, 7.18], [2.49, 6.94, 7.02], [-0.95, 3.64, 6.98], [-5.64, 5.12, 7.26], [-2.03, 2.14, 7.45], [-0.7, 0.81, 7.39], [-2.32, 5.22, 7.23], [-3.65, 3.66, 7.47], [-2.25, 2.32, 9.34], [2.13, 6.71, 9.31], [-5.22, 5.15, 9.32], [-3.96, 3.76, 9.36], [-0.45, 0.72, 9.41], [0.82, 8.26, 9.46], [-2.34, 5.14, 9.5], [-0.78, 3.75, 9.55], [-2.27, 2.26, 11.4], [-3.63, 3.82, 11.36], [-0.8, 0.67, 11.4], [0.74, 7.97, 11.45], [-2.26, 5.43, 11.46], [2.3, 6.67, 11.52], [-5.25, 5.32, 11.57], [-0.83, 3.83, 11.56], [-2.17, 5.13, 13.42], [-3.74, 3.65, 13.43], [0.65, 8.27, 13.46], [-0.75, 3.53, 13.51], [2.21, 6.98, 13.52], [-2.18, 2.3, 13.57], [-5.33, 5.15, 13.61], [-0.74, 0.73, 13.61], [-2.24, 5.22, 15.47], [-0.67, 3.83, 15.48], [2.16, 6.66, 15.52], [-2.5, 2.25, 15.57], [-5.04, 5.23, 15.58], [-3.8, 3.81, 15.62], [0.81, 8.21, 15.66], [-0.64, 0.67, 15.67], [-5.34, 5.31, 17.54], [-0.84, 3.74, 17.55], [-2.19, 2.17, 17.58], [-0.95, 0.75, 17.63], [-3.49, 3.73, 17.63], [-2.2, 5.29, 17.68], [0.64, 8.12, 17.73], [2.2, 6.73, 17.73], [-5.25, 5.24, 19.59], [-0.65, 0.83, 19.59], [-3.81, 3.68, 19.64], [-2.25, 4.97, 19.68], [0.72, 8.42, 19.69], [-0.68, 3.68, 19.74], [-2.25, 2.33, 19.77], [2.14, 6.82, 19.78], [0.79, 8.12, 21.65], [-0.75, 0.64, 21.68], [-2.33, 5.29, 21.7], [2.21, 6.5, 21.73], [-0.75, 4.02, 21.73], [-5.17, 5.29, 21.82], [-2.35, 2.14, 21.81], [-3.74, 3.71, 21.83], [0.78, 8.28, 23.78], [2.27, 6.79, 23.67], [-0.81, 3.66, 23.71], [-5.25, 5.21, 23.86], [-2.07, 2.25, 23.76], [-0.84, 0.8, 23.78], [-2.13, 5.16, 23.83], [-3.59, 3.62, 23.94], [-2.32, 2.04, 25.75], [2.17, 6.69, 25.68], [-4.89, 5.22, 25.97], [-3.63, 3.65, 26.08], [-0.9, 0.61, 25.73], [0.8, 8.34, 25.96], [-2.12, 4.95, 26.01], [-0.61, 3.96, 25.67], [-2.58, 8.98, 39.17], [-3.97, 8.19, 37.07], [-2.58, 8.98, 34.86], [-3.97, 8.17, 32.67], [-2.59, 8.97, 30.48], [-4.08, 8.09, 28.35], [-0.18, 7.79, 39.17], [-1.57, 6.99, 37.07], [-0.19, 7.79, 34.86], [-1.57, 6.97, 32.64], [-0.21, 7.7, 30.4], [-1.73, 6.98, 28.33], [2.21, 6.59, 39.17], [0.82, 5.8, 37.07], [2.21, 6.6, 34.86], [0.82, 5.79, 32.62], [2.21, 6.61, 30.35], [0.81, 5.63, 28.14], [4.6, 5.4, 39.17], [3.21, 4.61, 37.07], [4.6, 5.4, 34.86], [3.21, 4.64, 32.63], [4.64, 5.48, 30.41], [3.4, 4.79, 28.17], [-4.97, 10.18, 39.17], [-6.36, 9.38, 37.07], [-4.97, 10.18, 34.86], [-6.36, 9.39, 32.66], [-4.97, 10.18, 30.49], [-6.24, 9.43, 28.4], [-8.14, 5.8, 39.17], [-9.53, 5.0, 37.07], [-8.14, 5.8, 34.86], [-9.54, 5.01, 32.67], [-8.14, 5.83, 30.52], [-9.4, 5.11, 28.42], [-5.75, 4.6, 39.17], [-7.14, 3.81, 37.07], [-5.75, 4.61, 34.86], [-7.14, 3.79, 32.66], [-5.76, 4.51, 30.45], [-7.26, 3.71, 28.39], [-3.35, 3.41, 39.17], [-4.75, 2.62, 37.07], [-3.36, 3.41, 34.86], [-4.75, 2.58, 32.63], [-3.39, 3.39, 30.43], [-4.91, 2.47, 28.15], [-0.96, 2.22, 39.17], [-2.35, 1.42, 37.07], [-0.96, 2.22, 34.86], [-2.35, 1.43, 32.62], [-0.98, 2.26, 30.37], [-2.34, 1.63, 28.16], [-10.53, 6.99, 39.17], [0.04, 0.23, 37.07], [-10.53, 6.99, 34.86], [0.04, 0.25, 32.64], [-10.52, 7.05, 30.43], [0.19, 0.21, 28.33], [-5.36, 7.39, 39.17], [-6.75, 6.6, 37.07], [-5.36, 7.39, 34.86], [-6.75, 6.6, 32.67], [-5.35, 7.36, 30.49], [-6.8, 6.6, 28.54], [-2.96, 6.2, 39.17], [-4.36, 5.4, 37.07], [-2.97, 6.2, 34.86], [-4.36, 5.38, 32.66], [-2.98, 6.15, 30.43], [-4.57, 5.29, 28.24], [-0.57, 5.0, 39.17], [-1.96, 4.21, 37.07], [-0.57, 5.0, 34.86], [-1.97, 4.19, 32.62], [-0.56, 4.96, 30.38], [-2.0, 4.31, 28.21], [1.82, 3.81, 39.17], [0.43, 3.01, 37.07], [1.82, 3.81, 34.86], [0.43, 3.03, 32.63], [1.84, 3.84, 30.42], [0.48, 2.91, 28.17], [-7.75, 8.58, 39.17], [-9.14, 7.79, 37.07], [-7.75, 8.59, 34.86], [-9.15, 7.82, 32.66], [-7.76, 8.68, 30.45], [-8.98, 7.96, 28.22]], "largest_force_eV_per_A": 0.058}, "notes_on_the_results": {"known_limit": "Against measurements of liquid metals on crystals with a gap, this method's works of separation did worse than predicting no change. They are those of ideal, clean faces, and can be many times the measured ones, above all on diamond, SiC and nitrides. ", "warnings": ["The crystals have begun to react or mix, and the values include that. These atoms have lost at least half of their shortest bonds to their own crystal, and are bonded to the other: 1 O of Li₃TaO₄ (from Li to Mo)."]}, "run_times": ["structure search with the learned potential PET-MAD and D3 (330 atoms): 870 s on 16 vCPUs (AMD EPYC).", "r²SCAN+rVV10 potentials and edges of a bulk crystal in our DFT code (32 atoms): 25 s on 16 vCPUs (AMD EPYC).", "HSE06 band edges of a bulk crystal in our DFT code (32 atoms): 13 s on 60 vCPUs (AMD EPYC).", "r²SCAN+rVV10 relaxation of a slab in our DFT code, 6 runs (90 to 330 atoms): 59 to 3,909 s each on 16 vCPUs (AMD EPYC).", "r²SCAN+rVV10 single point of a slab in our DFT code, 2 runs (330 atoms): 830 to 1,627 s each on 60 vCPUs (AMD EPYC, Intel Xeon).", "r²SCAN+rVV10 single point of a slab in our DFT code, 3 runs (90 to 240 atoms): 210 to 273 s each on 16 vCPUs (AMD EPYC, Intel Xeon)."]}